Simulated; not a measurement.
{"series": "added HX (1.9 per nm², or 1/6 for each (1×1) cell of the unreconstructed face), on GaN(0001), with NH₂ on three in four of the top Ga atoms and NH₃ on the rest", "what_changes": "the halogen X", "about": "These values are gathered from the members' own records, and the series may have further members that aren't given here. A pair of members is compared in the methods that have both. The methods disagree on it if two put it in opposite orders, each by more than any stated margin, and it's otherwise too close to tell if one is within that margin. Signs are counted likewise. A percentage is null where the mean size is within the margin. Agreement between methods doesn't show that they're right.", "quantities": [{"quantity": "the mean energy of HX(g) → HX(surface, split or whole), in eV", "methods_and_checks": ["r²SCAN+rVV10, on the lowest structures that a search on learned potentials and DFT's relaxations found. A mean or a change counts from the starting surface. RPBE, rev-vdW-DF2 and HSE06 are single points on the r²SCAN+rVV10 structures and lattice, and of those only rev-vdW-DF2 has dispersion. The cell keeps the untreated lattice, so a modified layer can be strained. Energies have no zero-point, thermal or spin–orbit terms, and none is a barrier. These values haven't been checked against measurements."], "members": [{"member": "F", "note": "The added atoms lie on the surface, and break none of its back bonds. Still whole: 0 of the 2 HF. Formed, and still on the surface: 2 NH₃.", "r²SCAN+rVV10": -1.56, "RPBE": -1.47, "rev-vdW-DF2": -1.47, "HSE06": -1.45}, {"member": "Cl", "note": "Back bonds broken in the cell: 3. Added atoms that lie beneath a neighbour, other than H on N, O or a halogen: 0. Atoms other than H, N, O, S and halogens that lie over 1.2 Å from the starting places that they best match: 1 Ga (up to 4.7 Å; 1 lifted by over 1.5 Å, and at most 2.7). Still whole: 0 of the 2 HCl. New bonds to the starting surface's terminal groups aren't counted, though those can take part.", "r²SCAN+rVV10": -1.59, "RPBE": -1.15, "rev-vdW-DF2": -1.46, "HSE06": -1.45}], "agreement": {"margin": 0.03, "all methods": {"on_each_member's_sign": {"agree": 2, "disagree": 0}, "on_each_pair's_order": {"agree": 0, "disagree": 0, "too_close_to_tell": 1}}, "RPBE against r²SCAN+rVV10": {"on_each_member's_sign": {"agree": 2, "disagree": 0}, "on_each_pair's_order": {"agree": 0, "disagree": 0, "too_close_to_tell": 1}, "mean_difference": 0.265, "mean_absolute_difference_as_percent_of_the_mean_size": 16.8, "mean_absolute_difference_in_changes_between_members_as_percent_of_their_mean_size": 1166.7}, "rev-vdW-DF2 against r²SCAN+rVV10": {"on_each_member's_sign": {"agree": 2, "disagree": 0}, "on_each_pair's_order": {"agree": 0, "disagree": 0, "too_close_to_tell": 1}, "mean_difference": 0.11, "mean_absolute_difference_as_percent_of_the_mean_size": 7.0, "mean_absolute_difference_in_changes_between_members_as_percent_of_their_mean_size": 133.3}, "HSE06 against r²SCAN+rVV10": {"on_each_member's_sign": {"agree": 2, "disagree": 0}, "on_each_pair's_order": {"agree": 0, "disagree": 0, "too_close_to_tell": 1}, "mean_difference": 0.125, "mean_absolute_difference_as_percent_of_the_mean_size": 7.9, "mean_absolute_difference_in_changes_between_members_as_percent_of_their_mean_size": 100.0}}}, {"quantity": "the rise of the vacuum level over the slab's inside, in eV", "methods_and_checks": [{"for": ["F"], "about": "r²SCAN+rVV10, on the lowest structures that a search on learned potentials and DFT's relaxations found. A mean or a change counts from the starting surface. RPBE, rev-vdW-DF2 and HSE06 are single points on the r²SCAN+rVV10 structures and lattice, and of those only rev-vdW-DF2 has dispersion. The cell keeps the untreated lattice, so a modified layer can be strained. Energies have no zero-point, thermal or spin–orbit terms, and none is a barrier. These values haven't been checked against measurements."}, {"for": ["Cl"], "about": "r²SCAN+rVV10, on the lowest structures that a search on learned potentials and DFT's relaxations found. A mean or a change counts from the starting surface. RPBE, rev-vdW-DF2 and HSE06 are single points on the r²SCAN+rVV10 structures and lattice, and of those only rev-vdW-DF2 has dispersion. The cell keeps the untreated lattice, so a modified layer can be strained. Energies have no zero-point, thermal or spin–orbit terms, and none is a barrier. These values haven't been checked against measurements. A rebuilt layer's shift of levels depends on the structure that its search ended in, which all the methods share. In 76 such layers a second search moved it by a mean 22% (0.24 eV) in r²SCAN+rVV10, and by up to 2 eV, with a change of sign. It moved 78 plain overlayers' shifts by a mean 4%, and seven of those by 0.05 to 0.5 eV."}], "members": [{"member": "F", "r²SCAN+rVV10": 0.11, "RPBE": 0.11, "rev-vdW-DF2": 0.1, "HSE06": 0.14}, {"member": "Cl", "r²SCAN+rVV10": 0.76, "RPBE": 0.77, "rev-vdW-DF2": 0.72, "HSE06": 0.79}], "agreement": {"margin": 0.03, "all methods": {"on_each_member's_sign": {"agree": 2, "disagree": 0}, "on_each_pair's_order": {"agree": 1, "disagree": 0}}, "RPBE against r²SCAN+rVV10": {"on_each_member's_sign": {"agree": 2, "disagree": 0}, "on_each_pair's_order": {"agree": 1, "disagree": 0}, "mean_difference": 0.005, "mean_absolute_difference_as_percent_of_the_mean_size": 1.1, "mean_absolute_difference_in_changes_between_members_as_percent_of_their_mean_size": 1.5}, "rev-vdW-DF2 against r²SCAN+rVV10": {"on_each_member's_sign": {"agree": 2, "disagree": 0}, "on_each_pair's_order": {"agree": 1, "disagree": 0}, "mean_difference": -0.025, "mean_absolute_difference_as_percent_of_the_mean_size": 5.7, "mean_absolute_difference_in_changes_between_members_as_percent_of_their_mean_size": 4.6}, "HSE06 against r²SCAN+rVV10": {"on_each_member's_sign": {"agree": 2, "disagree": 0}, "on_each_pair's_order": {"agree": 1, "disagree": 0}, "mean_difference": 0.03, "mean_absolute_difference_as_percent_of_the_mean_size": 6.9, "mean_absolute_difference_in_changes_between_members_as_percent_of_their_mean_size": 0.0}}}, {"quantity": "the energy to take off NH₃(g), in eV", "methods_and_checks": ["r²SCAN+rVV10. Each value is one local removal from the lowest structure that a search found, with ligands from within 5 Å. What stays behind was only relaxed, so a value is an upper bound, and can jump by several eV between members with the atom that was within reach and how well its hole heals. All the methods share those structures, so their agreement doesn't make such a jump a trend in etching. None has been checked against a measurement. RPBE, rev-vdW-DF2 and HSE06 are single points on the r²SCAN+rVV10 structures and lattice, and of those only rev-vdW-DF2 has dispersion. The cell keeps the untreated lattice, so a modified layer can be strained. Energies have no zero-point, thermal or spin–orbit terms, and none is a barrier."], "members": [{"member": "F", "note": "Bonds cut: none. It had 3 of its 3 ligands already.", "r²SCAN+rVV10": 0.35, "RPBE": 0.03, "rev-vdW-DF2": 0.3, "HSE06": 0.17}, {"member": "Cl", "note": "Bonds cut: none. It had 3 of its 3 ligands already.", "r²SCAN+rVV10": 0.5, "RPBE": 0.14, "rev-vdW-DF2": 0.46, "HSE06": 0.32}], "agreement": {"margin": 0.03, "all methods": {"on_each_member's_sign": {"agree": 1, "disagree": 0, "too_close_to_tell": 1}, "on_each_pair's_order": {"agree": 1, "disagree": 0}}, "RPBE against r²SCAN+rVV10": {"on_each_member's_sign": {"agree": 1, "disagree": 0, "too_close_to_tell": 1}, "on_each_pair's_order": {"agree": 1, "disagree": 0}, "mean_difference": -0.34, "mean_absolute_difference_as_percent_of_the_mean_size": 80.0, "mean_absolute_difference_in_changes_between_members_as_percent_of_their_mean_size": 26.7}, "rev-vdW-DF2 against r²SCAN+rVV10": {"on_each_member's_sign": {"agree": 2, "disagree": 0}, "on_each_pair's_order": {"agree": 1, "disagree": 0}, "mean_difference": -0.045, "mean_absolute_difference_as_percent_of_the_mean_size": 10.6, "mean_absolute_difference_in_changes_between_members_as_percent_of_their_mean_size": 6.7}, "HSE06 against r²SCAN+rVV10": {"on_each_member's_sign": {"agree": 2, "disagree": 0}, "on_each_pair's_order": {"agree": 1, "disagree": 0}, "mean_difference": -0.18, "mean_absolute_difference_as_percent_of_the_mean_size": 42.4, "mean_absolute_difference_in_changes_between_members_as_percent_of_their_mean_size": 0.0}}}]}